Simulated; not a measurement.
{"formula": "Ni4GaSi", "space_group": "Pmc2_1", "property": "Bader charges", "method": {"name": "r²SCAN, with Bader's analysis of the density", "program": "our DFT code", "known_error": "In our tests on over 100 crystals, our DFT code's and VASP's mean charges of an element differed by 0.01 e in the median, and by about 0.3 e at most, in perchlorates, where our DFT code's match a calculation with all the electrons."}, "notes": ["Sites are numbered by element in the order of the structure's list, and are given only where an element's atoms differ by 0.05 e or more.", "A Bader charge is not an oxidation state: in a salt it's usually smaller, and in an alloy it also counts how the atoms share the space.", "Our own script averages the atoms' charges, and gives any maximum of the density on a bond between two like atoms of a non-metal or metalloid to those atoms.", "Electrons between the atoms, as in an electride, count as an atom's unless the density has a maximum there."], "structure": {"cell": {"a": 3.726, "b": 7.174, "c": 4.945}, "sites": [["Ni", "2a", 0, 0.0361, 0], ["Ni", "2a", 0, 0.3029, 0.3729], ["Ni", "2b", 0.5, 0.1754, 0.7039], ["Ni", "2b", 0.5, 0.4655, 0.1107], ["Ga", "2a", 0, 0.3617, 0.8474], ["Si", "2b", 0.5, 0.1435, 0.24]], "relaxed_in": "r²SCAN", "starting_structure": "a guess, made by putting other elements into another crystal's structure, and relaxing or resizing it with learned potentials"}, "values": {"mean_charges_e": {"Ni": -0.23, "Ga": 0.39, "Si": 0.54}, "charges_of_unlike_sites_e": {"Ni1": -0.15, "Ni2": -0.3, "Ni3": -0.29, "Ni4": -0.19}, "mean_basin_volumes_Å3": {"Ni": 11.1, "Ga": 11.0, "Si": 10.5}}, "ground_state": {"method": "r²SCAN", "program": "our DFT code", "energy_above_hull_meV_per_atom": 0, "magnetic_order": "none"}, "run_times": {"this_property": ["Our DFT code, r²SCAN single point with Bader charges (12 atoms, 630 k-points): 90 s on 4 vCPUs (AMD EPYC)."]}}